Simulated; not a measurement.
{"material": "Fm-3m TiC(100) on C2/m In₂Si₂O₇(110)", "family": "metals on semiconductors and insulators", "design": {"substrate": "In2Si2O7", "film": "TiC", "fit": 1}, "method": "One abrupt interface between two stoichiometric slabs in vacuum, at 0 K, with the film strained to the substrate. Indices are on the axes of each space group's standard setting. Each crystal was relaxed beforehand in r²SCAN+rVV10 in VASP. The learned potential PET-MAD ranked its faces and endings, and with D3 chose the arrangement, and but for magnetic metals and some other magnets set the film's thinning and inner displacements and each slab's far face, which DFT holds as they are. r²SCAN+rVV10 in our DFT code (PAW, 480 eV, dipole correction) relaxed up to 6 Å on each side of the interface, and the same atoms of each slab alone, for up to three pairs of endings. The values are those of the pair with the highest work of separation less the cost of its two cuts, which is the potential's less what the bare slabs gain in DFT. Band edges are those of the unstrained bulk crystals in HSE06, plus any spin–orbit shift from r²SCAN in VASP, lined up by the atoms' potentials in each slab's middle, and followed to the interface along any field there.", "check_against_measurements": {"summary": "The barriers were compared with published measurements on 249 pairs, whatever face was measured and with a pair's two barriers related by its measured gap, and were 0.45 eV off for electrons and 0.53 for holes (root mean square), with the largest misses on wide gaps. Their differences between two substrates under one metal beat predicting none, though for electrons only narrowly without the gaps of over 5 eV, but those between two metals on one substrate didn't: they were 0.44 eV off against 0.38, though 70% of those measured at 0.2 eV or more had the right sign. The works were compared with those of 62 pairs, mostly from liquid drops on ceramics or glass and then raised by 28% (the median by which the solid metals' calculated surface energies exceed their liquids' measured surface tensions), and were 0.76 J/m² too high on average, most of all on nitrides, SiC and diamond, and their differences were worse than predicting none (1.04 against 0.54 J/m²). The dipole is unchecked. Where two metals' barriers were calculated to differ by 0.65 eV or more, the measured difference was typically a third of that, so a ranking of metals is the calculation's, and may not hold in real contacts. The 25 electron barriers that were calculated at 0.6 eV or less, with 1.5 eV or more for holes, were 0.5 eV too low on average. About a fifth of the library was added after this comparison: most of its magnets, ordered alloys and semimetals, every crystal of over 24 atoms, and those with Pr, Nd or a noble gas. Eleven electron barriers with those metals, seven of them Cr's, were then 0.77 eV off, or 0.43 without Cr on BN, which was 2.2 eV too low. Three more were stopped unfinished.", "properties": {"electron barrier": {"bar": "missed, with an error in a change of substrate of 0.63 eV, against a bar of 0.40 and 1.31 for predicting no change", "least_change_taken_as_resolved": "0.65 eV"}, "hole barrier": {"bar": "missed, with an error in a change of substrate of 0.80 eV, against a bar of 0.40 and 1.71 for predicting no change", "least_change_taken_as_resolved": "0.8 eV"}}, "failed": {"a barrier's change between two metals on one substrate": "an error of 0.44 eV, against a bar of 0.40 and 0.38 for predicting no change", "work of separation": "an error in a change of 1.04 J/m², against a bar of 0.45 and 0.54 for predicting no change"}}, "warnings": ["Nothing tests how far the two crystals would react in time, or whether this interface could be grown. Other faces, endings or oxygen contents can give very different values."], "caution": "Some of these results are doubtful; see the notes after them.", "substrate": {"formula": "In2Si2O7", "space_group": "C2/m", "lattice_lengths_A": [6.643, 8.621, 4.704], "face": "(110)", "cells_in_the_ending": 1, "outer_planes_before_relaxing": "O₂, In at 0.4 Å, Si at 0.9 Å, O at 1.6 Å", "on_the_relaxed_bare_face": "each element's outermost atom lies at a depth of 0.0 Å for O, 0.7 Å for In and 0.9 Å for Si", "hse06_gap_eV": 4.78, "r2scan_rvv10_gap_without_spin_orbit_coupling_eV": 3.6, "spin_orbit_coupling_included": true, "bare_ionisation_energy_eV": 8.75, "bare_electron_affinity_eV": 3.97}, "film": {"formula": "TiC", "space_group": "Fm-3m", "lattice_lengths_A": [4.326, 4.326, 4.326], "face": "(100)", "cells_in_the_ending": 1, "outer_planes_before_relaxing": "TiC, TiC at 2.2 Å", "on_the_relaxed_bare_face": "each element's outermost atom lies at a depth of 0.0 Å for C and 0.1 Å for Ti", "note": "The lattice lengths are the unstrained crystal's, and the bare levels the strained film's.", "bare_work_function_eV": 4.66}, "fit": "8 cells of TiC(100) on 3 of In₂Si₂O₇(110), with [01-3] along [1-12], in 76.1 Å² and 228 atoms; the film is strained by +4.2% and −2.5% in the plane and −0.1% along its normal", "values": {"electron_barrier_eV": 1.48, "hole_barrier_eV": 3.3, "work_of_separation_J_per_m2": 1.09, "shortest_distance_across_A": 2.04, "interface_dipole_eV": -0.79}, "standard_errors": {}, "definitions": {"electron_barrier_eV": "The substrate's conduction edge less the Fermi level.", "hole_barrier_eV": "The Fermi level less the substrate's valence edge.", "work_of_separation_J_per_m2": "The energy to part the interface into two relaxed slabs, with the film still strained.", "shortest_distance_across_A": "The shortest distance between an atom of the substrate and one of the film.", "interface_dipole_eV": "How far joining raises the film's levels against the substrate's, from where a common vacuum level puts them."}, "search": ["the learned potential PET-MAD, with D3's dispersion, relaxed 32 placings, and has a work of separation of 1.36 J/m² for this one", "In₂Si₂O₇ ends, before relaxing and in one cell of its face, in O₂, In at 0.4 Å, Si at 0.9 Å, O at 1.6 Å", "TiC ends, before relaxing and in one cell of its face, in TiC, TiC at 2.2 Å"], "other_endings": [], "bonding": "shortest distance across 2.04 Å (Ti–O, the film's atom first); contacts within 1.17 times their covalent radii and 0.7 Å of both atoms' shortest: Ti–O 7.9 per nm² at 2.04–2.21 Å, C–In 2.6 per nm² at 2.39–2.45 Å, Ti–In 1.3 per nm² at 2.77 Å", "structure": {"cell_A": [[3.97, 5.392, 0.0], [-10.143, 5.392, 0.0], [0.0, 0.0, 46.08]], "symbols": "O O In Si O O O Si In O O O O In Si O O O Si In O O O O In Si O O O Si In O O O O In Si O O O Si In O O O O In Si O O O Si In O O O O In Si O O O Si In O O O O In Si O O O Si In O O O O In Si O O O Si In O O O O In Si O O O Si In O O O O In Si O O O Si In O O O O In Si O O O Si In O O O O In Si O O O Si In O O Ti C Ti C Ti C Ti C Ti C Ti C Ti C Ti C Ti C Ti C Ti C Ti C Ti C Ti C Ti C Ti C Ti C Ti C Ti C Ti C Ti C Ti C Ti C Ti C Ti C Ti C Ti C Ti C Ti C Ti C Ti C Ti C Ti C Ti C Ti C Ti C Ti C Ti C Ti C Ti C Ti C Ti C Ti C Ti C Ti C Ti C Ti C Ti C", "substrate_atoms": 132, "positions_from_the_learned_potential_A": [[-2.79, 5.77, 7.01], [-5.86, 8.03, 6.79], [-4.47, 9.39, 7.47], [-2.05, 7.03, 7.72], [-3.15, 8.03, 8.48], [-1.09, 6.45, 8.91], [-5.13, 9.66, 9.43], [-5.27, 5.47, 10.09], [-3.67, 8.38, 10.54], [-6.54, 4.82, 10.87], [-4.37, 6.44, 11.05], [-2.25, 7.63, 12.1], [-4.84, 9.3, 12.1], [-2.94, 5.67, 12.53], [-5.3, 3.25, 12.98], [-6.22, 4.39, 13.71], [-5.29, 7.79, 14.12], [-3.62, 5.79, 14.53], [-4.54, 6.93, 15.27], [-6.91, 4.51, 15.72], [-1.03, 6.27, 16.14], [-3.62, 7.95, 16.15], [-5.49, 3.73, 17.28], [-3.37, 5.41, 17.28], [-2.2, 7.17, 17.71], [-5.3, 10.14, 18.16], [-5.49, 5.88, 18.89], [-4.55, 9.28, 19.3], [-2.89, 7.29, 19.71], [-3.81, 8.43, 20.45], [-1.47, 6.01, 20.9], [-5.0, 7.77, 21.32], [-6.86, 4.05, 21.33], [-9.49, 5.17, 22.3], [-2.6, 7.05, 22.44], [-5.38, 3.4, 22.8], [-3.75, 6.25, 23.26], [-4.73, 7.29, 24.04], [-2.82, 5.35, 24.24], [-5.59, 4.39, 24.65], [-6.98, 4.65, 25.48], [-5.58, 7.51, 25.96], [-2.79, 8.75, 26.48], [-1.17, 5.96, 26.32], [-7.5, 5.77, 7.01], [-0.42, 2.64, 6.79], [0.97, 4.0, 7.47], [-6.75, 7.03, 7.72], [-7.86, 8.03, 8.48], [-5.79, 6.45, 8.91], [0.31, 4.26, 9.43], [-9.97, 5.47, 10.09], [1.77, 2.99, 10.54], [2.87, 4.82, 10.87], [-9.08, 6.44, 11.05], [-6.96, 7.63, 12.1], [0.6, 3.91, 12.1], [-7.64, 5.67, 12.53], [-6.03, 8.64, 12.98], [3.19, 4.39, 13.71], [0.15, 2.39, 14.12], [-8.33, 5.79, 14.53], [0.89, 1.54, 15.27], [2.5, 4.51, 15.72], [-5.74, 6.27, 16.14], [1.82, 2.55, 16.15], [-6.22, 9.12, 17.28], [-8.08, 5.41, 17.28], [-6.91, 7.17, 17.71], [0.14, 4.75, 18.16], [-0.05, 0.49, 18.89], [0.88, 3.89, 19.3], [-7.59, 7.29, 19.71], [1.63, 3.03, 20.45], [-6.17, 6.01, 20.9], [0.43, 2.37, 21.32], [2.55, 4.05, 21.33], [-0.1, 5.26, 22.56], [-7.29, 6.7, 22.64], [-6.17, 8.6, 22.84], [-8.58, 6.01, 23.35], [0.63, 1.73, 24.11], [-8.17, 4.74, 24.36], [-6.99, 8.7, 24.74], [2.25, 4.38, 25.56], [-0.03, 1.88, 26.08], [1.18, 3.58, 26.46], [-7.27, 6.02, 26.32], [1.91, 5.77, 7.01], [-1.15, 8.03, 6.79], [-3.73, 4.0, 7.47], [-1.32, 1.64, 7.72], [-2.42, 2.64, 8.48], [-0.35, 1.06, 8.91], [-4.39, 4.26, 9.43], [-0.56, 5.47, 10.09], [-2.94, 2.99, 10.54], [-1.83, 4.82, 10.87], [0.33, 6.44, 11.05], [-1.52, 2.23, 12.1], [-4.11, 3.91, 12.1], [1.77, 5.67, 12.53], [-0.6, 3.25, 12.98], [-1.52, 4.39, 13.71], [-0.58, 7.79, 14.12], [1.08, 5.79, 14.53], [0.16, 6.93, 15.27], [-2.2, 4.51, 15.72], [-0.3, 0.87, 16.14], [-2.89, 2.55, 16.15], [-0.78, 3.73, 17.28], [1.33, 5.41, 17.28], [-1.47, 1.77, 17.71], [-4.57, 4.75, 18.16], [-0.78, 5.88, 18.89], [-3.82, 3.89, 19.3], [-2.15, 1.9, 19.71], [-3.08, 3.03, 20.45], [-0.73, 0.62, 20.9], [-4.27, 2.37, 21.32], [-2.15, 4.05, 21.33], [-4.58, 5.28, 22.23], [-1.9, 1.5, 22.55], [-0.74, 3.26, 22.93], [0.81, 6.31, 23.42], [-4.01, 2.16, 24.09], [1.48, 5.44, 24.62], [-1.26, 3.47, 25.04], [-2.08, 4.81, 25.57], [-4.68, 2.72, 26.02], [-3.33, 4.36, 26.51], [3.33, 5.22, 26.44], [0.15, 1.42, 39.2], [3.52, 4.8, 39.29], [3.52, 4.79, 37.11], [0.15, 1.42, 37.13], [0.15, 1.43, 34.97], [3.52, 4.79, 34.98], [3.52, 4.81, 32.81], [0.16, 1.43, 32.81], [0.19, 1.44, 30.64], [3.53, 4.82, 30.65], [-6.57, 10.18, 28.48], [0.17, 1.48, 28.41], [-1.39, 4.12, 39.2], [-2.0, 2.1, 39.29], [-2.0, 2.1, 37.11], [-1.39, 4.12, 37.13], [-1.39, 4.12, 34.97], [-1.99, 2.1, 34.98], [-2.0, 2.1, 32.81], [-1.39, 4.12, 32.83], [-1.4, 4.14, 30.67], [-2.0, 2.1, 30.65], [-2.01, 2.1, 28.63], [-1.34, 4.08, 28.56], [1.37, 5.47, 39.2], [0.76, 3.45, 39.29], [0.76, 3.45, 37.11], [1.37, 5.47, 37.13], [1.37, 5.47, 34.97], [0.76, 3.45, 34.98], [0.76, 3.45, 32.81], [1.37, 5.47, 32.82], [1.36, 5.46, 30.67], [0.78, 3.45, 30.66], [0.79, 3.51, 28.48], [1.32, 5.52, 28.57], [-5.69, 5.47, 39.2], [-6.3, 3.45, 39.29], [-6.3, 3.45, 37.11], [-5.69, 5.47, 37.13], [-5.69, 5.47, 34.97], [-6.29, 3.45, 34.98], [-6.3, 3.44, 32.82], [-5.69, 5.47, 32.83], [-5.7, 5.46, 30.69], [-6.31, 3.44, 30.67], [-6.37, 3.44, 28.5], [-5.66, 5.45, 28.55], [-2.93, 6.82, 39.2], [-3.54, 4.8, 39.29], [-3.54, 4.79, 37.11], [-2.93, 6.82, 37.13], [-2.93, 6.82, 34.97], [-3.54, 4.79, 34.98], [-3.54, 4.78, 32.82], [-2.94, 6.81, 32.83], [-2.93, 6.8, 30.68], [-3.55, 4.77, 30.67], [-3.58, 4.81, 28.48], [-2.99, 6.79, 28.57], [-4.15, 2.77, 39.2], [-0.78, 6.14, 39.29], [-0.78, 6.14, 37.11], [-4.15, 2.77, 37.13], [-4.15, 2.77, 34.97], [-0.78, 6.14, 34.98], [-0.78, 6.14, 32.81], [-4.15, 2.77, 32.81], [-4.19, 2.77, 30.64], [-0.8, 6.14, 30.66], [-0.81, 6.09, 28.42], [-4.22, 2.72, 28.44], [-7.23, 8.16, 39.2], [-7.84, 6.14, 39.29], [-7.84, 6.14, 37.11], [-7.23, 8.16, 37.13], [-7.23, 8.17, 34.97], [-7.84, 6.14, 34.98], [-7.84, 6.15, 32.82], [-7.23, 8.17, 32.82], [-7.23, 8.17, 30.66], [-7.83, 6.16, 30.64], [-7.74, 6.14, 28.41], [-7.16, 8.17, 28.54], [-4.48, 9.51, 39.2], [-5.08, 7.49, 39.29], [-5.08, 7.49, 37.11], [-4.48, 9.51, 37.13], [-4.48, 9.51, 34.97], [-5.08, 7.49, 34.98], [-5.08, 7.49, 32.83], [-4.48, 9.52, 32.83], [-4.47, 9.54, 30.68], [-5.08, 7.49, 30.71], [-5.06, 7.49, 28.65], [-4.49, 9.54, 28.55]], "relaxed_positions_A": [[-2.79, 5.77, 7.01], [-5.86, 8.03, 6.79], [-4.47, 9.39, 7.47], [-2.05, 7.03, 7.72], [-3.15, 8.03, 8.48], [-1.09, 6.45, 8.91], [-5.13, 9.66, 9.43], [-5.27, 5.47, 10.09], [-3.67, 8.38, 10.54], [-6.54, 4.82, 10.87], [-4.37, 6.44, 11.05], [-2.25, 7.63, 12.1], [-4.84, 9.3, 12.1], [-2.94, 5.67, 12.53], [-5.3, 3.25, 12.98], [-6.22, 4.39, 13.71], [-5.29, 7.79, 14.12], [-3.62, 5.79, 14.53], [-4.54, 6.93, 15.27], [-6.91, 4.51, 15.72], [-1.03, 6.27, 16.14], [-3.62, 7.95, 16.15], [-5.49, 3.73, 17.28], [-3.37, 5.41, 17.28], [-2.2, 7.17, 17.71], [-5.3, 10.14, 18.16], [-5.49, 5.88, 18.89], [-4.55, 9.28, 19.3], [-2.89, 7.29, 19.71], [-3.81, 8.43, 20.45], [-1.47, 6.01, 20.9], [-5.0, 7.77, 21.32], [-6.86, 4.05, 21.33], [-9.47, 5.17, 22.28], [-2.6, 7.05, 22.44], [-5.38, 3.39, 22.81], [-3.74, 6.23, 23.26], [-4.72, 7.28, 24.06], [-2.8, 5.32, 24.22], [-5.58, 4.4, 24.65], [-6.97, 4.64, 25.48], [-5.61, 7.51, 25.98], [-2.82, 8.74, 26.48], [-1.18, 5.95, 26.31], [-7.5, 5.77, 7.01], [-0.42, 2.64, 6.79], [0.97, 4.0, 7.47], [-6.75, 7.03, 7.72], [-7.86, 8.03, 8.48], [-5.79, 6.45, 8.91], [0.31, 4.26, 9.43], [-9.97, 5.47, 10.09], [1.77, 2.99, 10.54], [2.87, 4.82, 10.87], [-9.08, 6.44, 11.05], [-6.96, 7.63, 12.1], [0.6, 3.91, 12.1], [-7.64, 5.67, 12.53], [-6.03, 8.64, 12.98], [3.19, 4.39, 13.71], [0.15, 2.39, 14.12], [-8.33, 5.79, 14.53], [0.89, 1.54, 15.27], [2.5, 4.51, 15.72], [-5.74, 6.27, 16.14], [1.82, 2.55, 16.15], [-6.22, 9.12, 17.28], [-8.08, 5.41, 17.28], [-6.91, 7.17, 17.71], [0.14, 4.75, 18.16], [-0.05, 0.49, 18.89], [0.88, 3.89, 19.3], [-7.59, 7.29, 19.71], [1.63, 3.03, 20.45], [-6.17, 6.01, 20.9], [0.43, 2.37, 21.32], [2.55, 4.05, 21.33], [-0.09, 5.26, 22.53], [-7.28, 6.71, 22.63], [-6.15, 8.61, 22.84], [-8.57, 6.01, 23.34], [0.65, 1.74, 24.09], [-8.17, 4.75, 24.35], [-6.99, 8.71, 24.73], [2.25, 4.39, 25.55], [0.01, 1.87, 26.07], [1.21, 3.57, 26.48], [-7.24, 6.02, 26.32], [1.91, 5.77, 7.01], [-1.15, 8.03, 6.79], [-3.73, 4.0, 7.47], [-1.32, 1.64, 7.72], [-2.42, 2.64, 8.48], [-0.35, 1.06, 8.91], [-4.39, 4.26, 9.43], [-0.56, 5.47, 10.09], [-2.94, 2.99, 10.54], [-1.83, 4.82, 10.87], [0.33, 6.44, 11.05], [-1.52, 2.23, 12.1], [-4.11, 3.91, 12.1], [1.77, 5.67, 12.53], [-0.6, 3.25, 12.98], [-1.52, 4.39, 13.71], [-0.58, 7.79, 14.12], [1.08, 5.79, 14.53], [0.16, 6.93, 15.27], [-2.2, 4.51, 15.72], [-0.3, 0.87, 16.14], [-2.89, 2.55, 16.15], [-0.78, 3.73, 17.28], [1.33, 5.41, 17.28], [-1.47, 1.77, 17.71], [-4.57, 4.75, 18.16], [-0.78, 5.88, 18.89], [-3.82, 3.89, 19.3], [-2.15, 1.9, 19.71], [-3.08, 3.03, 20.45], [-0.73, 0.62, 20.9], [-4.27, 2.37, 21.32], [-2.15, 4.05, 21.33], [-4.57, 5.28, 22.23], [-1.9, 1.5, 22.55], [-0.74, 3.26, 22.93], [0.81, 6.3, 23.41], [-4.02, 2.14, 24.08], [1.46, 5.42, 24.61], [-1.24, 3.45, 25.05], [-2.07, 4.8, 25.57], [-4.69, 2.71, 26.03], [-3.32, 4.34, 26.51], [3.32, 5.23, 26.43], [0.16, 1.43, 39.21], [3.52, 4.8, 39.31], [3.52, 4.8, 37.13], [0.15, 1.43, 37.14], [0.15, 1.43, 34.99], [3.52, 4.8, 34.99], [3.52, 4.81, 32.83], [0.15, 1.43, 32.81], [0.19, 1.43, 30.67], [3.53, 4.82, 30.66], [-6.56, 10.19, 28.48], [0.18, 1.48, 28.42], [-1.39, 4.12, 39.21], [-2.0, 2.1, 39.31], [-1.99, 2.1, 37.13], [-1.39, 4.12, 37.14], [-1.39, 4.12, 34.99], [-1.99, 2.1, 34.99], [-1.99, 2.1, 32.84], [-1.38, 4.12, 32.83], [-1.4, 4.14, 30.68], [-2.0, 2.1, 30.66], [-2.01, 2.1, 28.65], [-1.34, 4.07, 28.56], [1.37, 5.47, 39.21], [0.76, 3.45, 39.31], [0.76, 3.45, 37.13], [1.37, 5.47, 37.14], [1.37, 5.47, 34.99], [0.76, 3.45, 34.99], [0.76, 3.45, 32.82], [1.36, 5.48, 32.83], [1.38, 5.46, 30.68], [0.8, 3.45, 30.67], [0.78, 3.5, 28.5], [1.32, 5.52, 28.57], [-5.69, 5.47, 39.21], [-6.29, 3.45, 39.31], [-6.29, 3.45, 37.13], [-5.69, 5.47, 37.14], [-5.69, 5.47, 34.99], [-6.29, 3.45, 34.99], [-6.3, 3.44, 32.84], [-5.69, 5.47, 32.83], [-5.69, 5.45, 30.71], [-6.3, 3.44, 30.68], [-6.36, 3.43, 28.52], [-5.65, 5.46, 28.55], [-2.93, 6.82, 39.21], [-3.54, 4.8, 39.31], [-3.54, 4.8, 37.13], [-2.93, 6.82, 37.14], [-2.93, 6.82, 34.99], [-3.54, 4.8, 34.99], [-3.54, 4.79, 32.83], [-2.94, 6.82, 32.84], [-2.92, 6.8, 30.7], [-3.54, 4.77, 30.68], [-3.6, 4.81, 28.48], [-3.0, 6.79, 28.59], [-4.14, 2.77, 39.21], [-0.78, 6.15, 39.31], [-0.78, 6.14, 37.13], [-4.15, 2.78, 37.14], [-4.15, 2.78, 34.99], [-0.78, 6.14, 34.99], [-0.77, 6.14, 32.82], [-4.15, 2.77, 32.82], [-4.18, 2.77, 30.67], [-0.81, 6.14, 30.67], [-0.8, 6.09, 28.46], [-4.23, 2.72, 28.43], [-7.23, 8.17, 39.21], [-7.84, 6.15, 39.31], [-7.84, 6.14, 37.13], [-7.23, 8.17, 37.14], [-7.23, 8.17, 34.99], [-7.84, 6.14, 34.99], [-7.84, 6.15, 32.84], [-7.22, 8.17, 32.83], [-7.23, 8.18, 30.69], [-7.84, 6.15, 30.65], [-7.76, 6.14, 28.46], [-7.14, 8.16, 28.54], [-4.47, 9.51, 39.21], [-5.08, 7.49, 39.31], [-5.08, 7.49, 37.13], [-4.48, 9.52, 37.14], [-4.48, 9.52, 34.99], [-5.08, 7.49, 34.99], [-5.08, 7.49, 32.85], [-4.48, 9.52, 32.83], [-4.47, 9.55, 30.7], [-5.08, 7.49, 30.72], [-5.06, 7.49, 28.69], [-4.51, 9.53, 28.56]], "largest_force_eV_per_A": 0.043}, "notes_on_the_results": {"known_limit": "Against measurements of liquid metals on crystals with a gap, this method's works of separation did worse than predicting no change. They are those of ideal, clean faces, and can be many times the measured ones, above all on diamond, SiC and nitrides. ", "warnings": ["The joined cell has rearranged, moving an atom of O in In₂Si₂O₇ by 1.5 Å, and another search could end elsewhere."]}, "run_times": ["structure search with the learned potential PET-MAD and D3 (228 atoms): 834 s on 16 vCPUs (AMD EPYC).", "r²SCAN+rVV10 potentials and edges of a bulk crystal in our DFT code (11 atoms): 7 s on 16 vCPUs (AMD EPYC).", "HSE06 band edges of a bulk crystal in our DFT code (11 atoms): 8 s on 16 vCPUs (AMD EPYC).", "r²SCAN+rVV10 relaxation of a slab in our DFT code, 3 runs (96 to 228 atoms): 101 to 1,100 s each on 16 vCPUs (Intel Xeon).", "r²SCAN+rVV10 single point of a slab in our DFT code (228 atoms): 352 s on 60 vCPUs (AMD EPYC).", "r²SCAN+rVV10 single point of a slab in our DFT code, 2 runs (96 to 132 atoms): 176 to 241 s each on 16 vCPUs (Intel Xeon)."]}